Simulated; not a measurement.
{"property": "local vibrational modes of a defect", "host": "bixbyite In₂O₃", "formula": "In2O3", "defect": "C on a site of O paired with Ti on a site of In", "symbol": "C_O–Ti_In", "charge": "+2", "space_group_of_the_host": "Ia-3", "series": ["Local modes of C on a site of O paired with another defect, in bixbyite In₂O₃", "Local modes of C_O–Ti_In in bixbyite In₂O₃, by charge", "Local modes of C_O–Ti_In(+2) across hosts"], "method": "Every value is calculated by DFT, and not measured, in the plane-wave PAW program VASP 6.6.1, and is in the meta-GGA r²SCAN unless it's under another method's name. The cell has 80 sites, on the lattice of r²SCAN in our DFT code, with one mean-value k-point, a cutoff of 500 eV and the PAW files C_GW_new, In_d, O_GW_new and Ti_sv_GW. Its charge has a uniform background, and its forces no correction for that. Each run began with a rough one in PBEsol, from neutral atoms, whose mismatch in charge can set off a BRMIX warning there. The form and spin that it starts from were the lowest at this charge in HSE06, in a search of many sites, shapes and spins in our DFT code, on an earlier build, in which this charge is stable for some Fermi levels. That leaves out states whose carrier spreads into the host's bands. Such a search misses a lower form in about 4% of cases. r²SCAN relaxed that start, and moved the light atom (C#1) by ±0.02 Å along three axes. The other force constants began as the perfect supercell's in r²SCAN, with guessed springs for new bonds. Those that a local mode needs were then calculated, by further moves along it, until at least 95% of it lay along calculated moves. That analysis is by our own code. To compare methods, the screened hybrid HSE06 and the GGAs PBEsol and RPBE were each set to relax the defect in that cell, and to move it there along the highest of those modes, up to three (only the highest of a degenerate set), allowing for a small change in their shape. All keep that one lattice. Each method's own would change its values. There is no dispersion term, spin–orbit coupling, temperature or zero-point expansion of the lattice.", "lab_check": "For modes of heavier atoms, r²SCAN passed a check against 45 measured lines in semiconductors, with none in an oxide. It found no mode for one. Its harmonic values of the rest were 2.0% off on average and 9% at worst, and its changes between defects in one host were 8% off, with the right sign in 269 of the 270 that were over 3%. HSE06 was about 2% off, and PBEsol and RPBE 3 to 4% too low. Over both H and heavier atoms, 45 isotope shifts were 4.6% off. Most of the measured lines were read in abstracts, reviews and tables, and no mode in a gap of the host's bands was among them.", "known_error": "In 95 defects in oxides, nitrides and other crystals with wide gaps, a cell of about twice this size changed local modes by 0.5% on average and 2.6% at most, but for one that relaxed otherwise. A 2×2×2 k-mesh changed those of about 120 defects by 0.2% on average and 3% at most. Harder PAW files at 950 eV changed 115 defects' modes by 0.5% on average and 7% at most. Moving every atom changed three defects' by at most 0.2%. A mode near a band's edge can count as local in one cell and not in another, and one can be missed if it's weakly localised, above all in a gap, or if it lies mostly on a displaced neighbour. Under 1,000 cm⁻¹ HSE06's values, which come from its forces, are now and then rough. ", "definitions": "A local mode here lies outside the perfect crystal's phonon bands (over 1% above their top, or in a gap and 2.5% clear of them), and has at least 30% of its kinetic energy on the light atoms and their neighbours. The defect's other atoms may have modes of their own, which are given apart, and only where they were calculated and lie over 2% above the bands. The point group is that of the atoms within about 3 Å of the defect, to 0.05 Å. Modes that it makes degenerate are given as one, at their mean, since the cell's shape and its k-points can split them, and can lower the point group too. Wavenumbers are harmonic unless they're called anharmonic, and are for each element's commonest isotope. Whether a mode shows in infrared absorption or Raman scattering isn't calculated. A light atom's force constants and own wavenumbers are with every other atom held, along its three principal axes, and aren't lines of a spectrum. Its quartiles are those of the wavenumbers among which its kinetic energy along that axis is shared once all atoms move. Inside the host's bands these are rough, since they rest mostly on the perfect crystal's force constants, and are no sharp lines. A small v is a vacancy.", "notes": ["The perfect host's force constants were calculated with the PAW file In_d_GW in place of In_d."], "structure_in_r²SCAN": {"shape": "One C lies 0.74 Å from a 4-fold site of O, with 1 O at 1.39 Å, 1 Ti at 2.00 Å and 2 In at 2.40 to 2.46 Å. One Ti lies on a 6-fold site of In, with 5 O at 1.97 to 2.06 Å and 1 C at 2.00 Å. Those two atoms are 2.00 Å apart. Of the host's other atoms, these have drawn apart: In–O from 2.23 to 3.11 Å.", "point_group": "C1", "atoms_Å": {"C#1": "0.000 0.000 0.000", "O#2": "0.938 1.019 0.000", "Ti#3": "0.426 0.506 -1.883", "In#4": "0.507 -1.952 1.294", "In#5": "-2.056 0.260 1.320"}, "largest_force_left_eV/Å": 0.008}, "electrons_in_r²SCAN": {"net_spin_μB": 1, "moments_in_the_atoms'_spheres_μB": {"C#1": 0.31, "O#2": 0.14}, "least_gap_within_one_spin_at_the_k_point_eV": 1.27, "energies_of_other_net_spins_above_it_unrelaxed_eV": {"3 μB": 1.49}}, "top_of_the_host's_phonon_bands_in_r²SCAN": "628 cm⁻¹, from the force constants of a perfect cell of 160 sites. Those lack the long-range field of the longest longitudinal optical waves, which may lie higher, or in a gap. Without that field a gap among the optical bands can also close, and a mode in it then isn't listed.", "local_modes": [{"r²SCAN_wavenumber_cm⁻¹": 1026, "degeneracy": 1, "lies": "63% above the host's phonon bands", "motion": "It mainly stretches O#2–C#1.", "shares_of_its_kinetic_energy": {"C#1": 0.58, "O#2": 0.4}, "moves_for_a_longest_of_1": {"C#1": "-0.67 -0.73 0.14", "O#2": "0.49 0.52 0.08", "Ti#3": "-0.01 -0.01 -0.05"}, "changes_of_bonds_with_those_moves": {"C#1–O#2": 1.71, "C#1–Ti#3": 0.5, "C#1–In#4": -0.53, "C#1–In#5": -0.56}, "direction_of_C#1's_move": "8° from a ⟨110⟩ direction", "isotopes_in_r²SCAN": [{"change": "¹³C in place of ¹²C at C#1", "wavenumber_cm⁻¹": 1003, "shift_cm⁻¹": -23.3}, {"change": "¹⁸O in place of ¹⁶O at O#2", "wavenumber_cm⁻¹": 1003, "shift_cm⁻¹": -23.0}], "by_method_cm⁻¹": {"r²SCAN": 1026, "HSE06": 1110, "PBEsol": 1059, "RPBE": 1024}, "methods'_range_as_%_of_their_mean": 8.1}, {"r²SCAN_wavenumber_cm⁻¹": 696, "degeneracy": 1, "lies": "11% above the host's phonon bands", "motion": "It mainly stretches Ti#3–C#1.", "shares_of_its_kinetic_energy": {"C#1": 0.71, "Ti#3": 0.15, "O#2": 0.04}, "moves_for_a_longest_of_1": {"C#1": "0.01 -0.03 1.00", "O#2": "-0.14 -0.15 -0.02", "Ti#3": "0.06 0.07 -0.21"}, "changes_of_bonds_with_those_moves": {"C#1–O#2": -0.19, "C#1–Ti#3": 1.18, "C#1–In#4": -0.57, "C#1–In#5": -0.53}, "direction_of_C#1's_move": "2° from a ⟨100⟩ direction", "isotopes_in_r²SCAN": [{"change": "¹³C in place of ¹²C at C#1", "wavenumber_cm⁻¹": 677, "shift_cm⁻¹": -19.0}, {"change": "⁴⁶Ti in place of ⁴⁸Ti at Ti#3", "wavenumber_cm⁻¹": 699, "shift_cm⁻¹": 2.4}], "by_method_cm⁻¹": {"r²SCAN": 696, "HSE06": 704, "PBEsol": 677, "RPBE": 690}, "methods'_range_as_%_of_their_mean": 3.9}], "light_atoms_in_r²SCAN": [{"atom": "C#1", "neighbours_Å": {"O#2": 1.385, "Ti#3": 1.996, "In#4": 2.396, "In#5": 2.457}, "principal_axes": [{"axis": "-0.64 -0.70 0.30", "force_constant_eV/Å²": 29.1, "own_wavenumber_cm⁻¹": 812, "quartiles_cm⁻¹": [270, 1030, 1030]}, {"axis": "0.22 0.20 0.95", "force_constant_eV/Å²": 16.5, "own_wavenumber_cm⁻¹": 611, "quartiles_cm⁻¹": [430, 700, 700]}, {"axis": "0.73 -0.68 -0.02", "force_constant_eV/Å²": 4.33, "own_wavenumber_cm⁻¹": 313, "quartiles_cm⁻¹": [240, 310, 360]}]}], "bonds_by_method_Å": {"C#1–O#2": {"r²SCAN": 1.385, "HSE06": 1.365, "PBEsol": 1.372, "RPBE": 1.388}}, "host_crystal": {"primitive_cell_Å": ["5.0785 5.0785 5.0785", "5.0785 -5.0785 -5.0785", "-5.0785 5.0785 -5.0785"], "supercell_matrices": {"80 sites": [[1, 0, 1], [0, 1, 1], [-1, -1, 0]]}}, "run_times": ["r²SCAN relaxation, force constants and local modes, in VASP, in the small cell (80 atoms): 6,478 s on 16 vCPUs (AMD EPYC).", "HSE06 relaxation and displacements, in VASP, in the small cell (80 atoms): 8,209 s on 32 vCPUs (AMD EPYC).", "PBEsol relaxation and displacements, in VASP, in the small cell (80 atoms): 1,215 s on 16 vCPUs (AMD EPYC).", "RPBE relaxation and displacements, in VASP, in the small cell (80 atoms): 1,199 s on 16 vCPUs (AMD EPYC).", "r²SCAN single point at another spin, in VASP, in the small cell (80 atoms): 309 s on 16 vCPUs (Intel Xeon)."]}